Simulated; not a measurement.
{"material": "P4₁32 Nb₃Al₂C(110) on F-43m SiGe(110)", "family": "metals on semiconductors and insulators", "design": {"substrate": "SiGe", "film": "Nb3Al2C", "fit": 1}, "method": "One abrupt interface between two stoichiometric slabs in vacuum, at 0 K, with the film strained to the substrate. Indices are on the axes of each space group's standard setting. Each crystal was relaxed beforehand in r²SCAN+rVV10 in VASP. The learned potential PET-MAD ranked its faces and endings, and with D3 chose the arrangement, and but for magnetic metals and some other magnets set the film's thinning and inner displacements and each slab's far face, which DFT holds as they are. r²SCAN+rVV10 in our DFT code (PAW, 480 eV, dipole correction) relaxed up to 6 Å on each side of the interface, and the same atoms of each slab alone, for up to three pairs of endings. The values are those of the pair with the highest work of separation less the cost of its two cuts, which is the potential's less what the bare slabs gain in DFT. Band edges are those of the unstrained bulk crystals in HSE06, plus any spin–orbit shift from r²SCAN in VASP, lined up by the atoms' potentials in each slab's middle, and followed to the interface along any field there.", "check_against_measurements": {"summary": "The barriers were compared with published measurements on 249 pairs, whatever face was measured and with a pair's two barriers related by its measured gap, and were 0.45 eV off for electrons and 0.53 for holes (root mean square), with the largest misses on wide gaps. Their differences between two substrates under one metal beat predicting none, though for electrons only narrowly without the gaps of over 5 eV, but those between two metals on one substrate didn't: they were 0.44 eV off against 0.38, though 70% of those measured at 0.2 eV or more had the right sign. The works were compared with those of 62 pairs, mostly from liquid drops on ceramics or glass and then raised by 28% (the median by which the solid metals' calculated surface energies exceed their liquids' measured surface tensions), and were 0.76 J/m² too high on average, most of all on nitrides, SiC and diamond, and their differences were worse than predicting none (1.04 against 0.54 J/m²). The dipole is unchecked. Where two metals' barriers were calculated to differ by 0.65 eV or more, the measured difference was typically a third of that, so a ranking of metals is the calculation's, and may not hold in real contacts. The 25 electron barriers that were calculated at 0.6 eV or less, with 1.5 eV or more for holes, were 0.5 eV too low on average. About a fifth of the library was added after this comparison: most of its magnets, ordered alloys and semimetals, every crystal of over 24 atoms, and those with Pr, Nd or a noble gas. Eleven electron barriers with those metals, seven of them Cr's, were then 0.77 eV off, or 0.43 without Cr on BN, which was 2.2 eV too low. Three more were stopped unfinished.", "properties": {"electron barrier": {"bar": "missed, with an error in a change of substrate of 0.63 eV, against a bar of 0.40 and 1.31 for predicting no change", "least_change_taken_as_resolved": "0.65 eV"}, "hole barrier": {"bar": "missed, with an error in a change of substrate of 0.80 eV, against a bar of 0.40 and 1.71 for predicting no change", "least_change_taken_as_resolved": "0.8 eV"}}, "failed": {"a barrier's change between two metals on one substrate": "an error of 0.44 eV, against a bar of 0.40 and 0.38 for predicting no change", "work of separation": "an error in a change of 1.04 J/m², against a bar of 0.45 and 0.54 for predicting no change"}}, "known_limit": "Against measurements of liquid metals on crystals with a gap, this method's works of separation did worse than predicting no change. They are those of ideal, clean faces, and can be many times the measured ones, above all on diamond, SiC and nitrides. Our DFT code often warns that a k-mesh, which is shifted off Γ, lacks the crystal's symmetry. For 107 bulk crystals with that warning, the HSE06 gaps were within 0.1 eV of VASP's. Its effect on the slabs is untested.", "warnings": ["Nothing tests how far the two crystals would react in time, or whether this interface could be grown. Other faces, endings or oxygen contents can give very different values."], "caution": "Some of these results are doubtful; see the notes after them.", "substrate": {"formula": "SiGe", "space_group": "F-43m", "lattice_lengths_A": [5.53, 5.53, 5.53], "face": "(110)", "cells_in_the_ending": 1, "outer_planes_before_relaxing": "SiGe, SiGe at 2.0 Å", "on_the_relaxed_bare_face": "each element's outermost atom lies at a depth of 0.0 Å for Ge and 0.8 Å for Si", "hse06_gap_eV": 1.01, "r2scan_rvv10_gap_without_spin_orbit_coupling_eV": 0.72, "spin_orbit_coupling_included": true, "bare_ionisation_energy_eV": 5.17, "bare_electron_affinity_eV": 4.16}, "film": {"formula": "Nb3Al2C", "space_group": "P4_132", "lattice_lengths_A": [7.081, 7.081, 7.081], "face": "(110)", "cells_in_the_ending": 1, "outer_planes_before_relaxing": "Nb₂Al₂, Nb₂Al₂ at 1.0 Å, Al₂C at 1.8 Å, Nb₂ at 2.2 Å", "on_the_relaxed_bare_face": "each element's outermost atom lies at a depth of 0.0 Å for Al, 0.2 Å for Nb and 1.8 Å for C", "note": "The lattice lengths are the unstrained crystal's, and the bare levels the strained film's.", "bare_work_function_eV": 3.94}, "fit": "1 cell of Nb₃Al₂C(110) on 3 of SiGe(110), with [001] along [1-1-2], in 64.9 Å² and 150 atoms; the film is strained by −4.3% and −4.3% in the plane and +2.8% along its normal", "values": {"electron_barrier_eV": 0.7, "hole_barrier_eV": 0.31, "work_of_separation_J_per_m2": 2.74, "shortest_distance_across_A": 2.48, "interface_dipole_eV": -0.92}, "standard_errors": {}, "definitions": {"electron_barrier_eV": "The substrate's conduction edge less the Fermi level.", "hole_barrier_eV": "The Fermi level less the substrate's valence edge.", "work_of_separation_J_per_m2": "The energy to part the interface into two relaxed slabs, with the film still strained.", "shortest_distance_across_A": "The shortest distance between an atom of the substrate and one of the film.", "interface_dipole_eV": "How far joining raises the film's levels against the substrate's, from where a common vacuum level puts them."}, "search": ["the learned potential PET-MAD, with D3's dispersion, relaxed 48 placings of 3 pairs of endings, and has a work of separation of 2.93 J/m² for this one", "SiGe ends, before relaxing and in one cell of its face, in SiGe, SiGe at 2.0 Å", "Nb₃Al₂C ends, before relaxing and in one cell of its face, in Nb₂Al₂, Nb₂Al₂ at 1.0 Å, Al₂C at 1.8 Å, Nb₂ at 2.2 Å", "the far face of SiGe, away from the interface, is capped with hydrogen, which the count of atoms includes", "Nb₃Al₂C is chiral, and the search may have laid it in either hand"], "other_endings": ["in the same DFT with Nb₃Al₂C ending in Al₂C, Nb₂ at 0.4 Å, Nb at 0.8 Å, Nb₂C₂ at 1.3 Å, which ranks 0.18 J/m² behind: electron barrier 0.80 eV, hole barrier 0.21 eV, dipole −0.74 eV and work of separation 2.56 J/m², with a bare work function of 4.22 eV for Nb₃Al₂C and C–Si nearest across (its joined cell's furthest atom, of Ge, moved 0.51 Å; less sure, for states deep in a bare slab's gap)", "in the same DFT with Nb₃Al₂C ending in Nb₂Al₂, Al₂C at 0.8 Å, Nb₂ at 1.3 Å, Nb at 1.7 Å, which ranks 0.32 J/m² behind: electron barrier 0.76 eV, hole barrier 0.25 eV, dipole −0.82 eV and work of separation 2.43 J/m², with a bare work function of 4.10 eV for Nb₃Al₂C and C–Si nearest across (its joined cell's furthest atom, of Ge, moved 0.46 Å; less sure, for states deep in a bare slab's gap)"], "bonding": "shortest distance across 2.48 Å (Al–Si, the film's atom first); contacts within 1.17 times their covalent radii and 0.7 Å of both atoms' shortest: Al–Si 6.2 per nm² at 2.48–2.68 Å, Al–Ge 4.6 per nm² at 2.53–2.82 Å, Nb–Si 10.8 per nm² at 2.60–3.20 Å, Nb–Ge 10.8 per nm² at 2.61–3.13 Å", "structure": {"cell_A": [[3.911, 5.53, 0.0], [-7.821, 5.53, 0.0], [0.0, 0.0, 51.84]], "symbols": "Ge Si Ge Si Ge Si Ge Si Ge Si Ge Si Ge Si Ge Si Ge Si Ge Si Ge Si Ge Si H H Ge Si Ge Si Ge Si Ge Si Ge Si Ge Si Ge Si Ge Si Ge Si Ge Si Ge Si Ge Si H H Ge Si Ge Si Ge Si Ge Si Ge Si Ge Si Ge Si Ge Si Ge Si Ge Si Ge Si Ge Si H H Al Al C Nb Nb Nb Nb Nb C C Nb Nb Nb Al Al C Al Al Nb Nb Nb Nb Al Al Al Al C Nb Nb Nb Nb Nb C C Nb Nb Nb Al Al C Al Al Nb Nb Nb Nb Al Al Al Al C Nb Nb Nb Nb Nb C C Nb Nb Nb Al Al C Al Al Nb Nb Nb Nb Al Al", "substrate_atoms": 78, "positions_from_the_learned_potential_A": [[-1.95, 8.28, 7.81], [0.01, 6.93, 7.79], [-3.9, 5.53, 9.73], [-5.86, 4.15, 9.73], [-1.95, 8.3, 11.68], [-3.91, 6.91, 11.68], [-3.91, 5.53, 13.64], [-1.96, 9.68, 13.64], [-1.96, 8.3, 15.59], [-3.91, 6.91, 15.59], [-3.91, 11.06, 17.55], [-1.96, 9.68, 17.55], [-1.96, 8.3, 19.5], [-3.91, 6.91, 19.5], [-3.91, 5.53, 21.46], [-1.96, 9.68, 21.46], [-1.96, 8.3, 23.41], [-3.91, 6.91, 23.41], [-3.93, 5.54, 25.38], [-1.95, 9.67, 25.43], [-1.94, 8.28, 27.4], [-3.9, 6.95, 27.31], [-3.51, 5.86, 29.41], [-2.16, 8.48, 29.93], [-1.95, 9.17, 6.56], [0.01, 6.05, 6.59], [-5.86, 8.28, 7.81], [-3.9, 6.93, 7.79], [-7.81, 5.53, 9.73], [1.96, 4.15, 9.73], [-5.86, 8.3, 11.68], [0.0, 1.38, 11.68], [0.0, 0.0, 13.64], [1.96, 4.15, 13.64], [1.96, 2.77, 15.59], [0.0, 1.38, 15.59], [-0.0, 5.53, 17.55], [1.96, 4.15, 17.55], [-5.87, 8.3, 19.5], [-0.0, 1.38, 19.5], [0.0, 0.0, 21.46], [1.96, 4.15, 21.46], [-5.87, 8.3, 23.41], [-0.0, 1.38, 23.41], [-3.91, 11.05, 25.41], [1.97, 4.14, 25.38], [1.94, 2.75, 27.32], [-0.02, 1.42, 27.35], [0.22, 1.32, 29.81], [1.56, 3.78, 29.5], [1.96, 3.64, 6.56], [-3.9, 6.05, 6.59], [-1.95, 2.75, 7.81], [0.01, 1.4, 7.79], [0.01, 5.53, 9.73], [-1.95, 4.15, 9.73], [-1.95, 2.77, 11.68], [0.0, 6.91, 11.68], [-0.0, 5.53, 13.64], [-1.96, 4.15, 13.64], [-1.96, 2.77, 15.59], [-0.0, 6.91, 15.59], [-3.91, 5.53, 17.55], [-1.96, 4.15, 17.55], [-1.96, 2.77, 19.5], [0.0, 6.91, 19.5], [-0.0, 5.53, 21.46], [-1.96, 4.15, 21.46], [-1.96, 2.77, 23.41], [0.0, 6.91, 23.41], [0.01, 5.5, 25.31], [-1.98, 4.18, 25.31], [-1.97, 2.75, 27.18], [-0.01, 6.9, 27.21], [-0.01, 5.53, 29.16], [-1.95, 4.1, 29.15], [-1.95, 3.64, 6.56], [0.01, 0.52, 6.59], [1.86, 5.52, 45.19], [-3.78, 4.32, 45.19], [-4.88, 7.68, 45.28], [1.02, 2.9, 44.8], [-2.95, 6.95, 44.8], [-0.97, 4.92, 44.49], [-4.28, 9.27, 43.97], [-5.48, 6.11, 43.97], [-0.94, 2.82, 44.06], [-0.99, 7.02, 44.06], [-2.92, 2.16, 43.58], [-1.58, 8.84, 43.08], [-0.34, 1.01, 43.07], [-3.24, 4.9, 42.75], [1.31, 4.95, 42.75], [-6.83, 4.92, 42.76], [-3.68, 7.3, 42.0], [1.75, 2.55, 42.0], [-0.97, 6.33, 41.87], [-0.96, 3.52, 41.87], [-5.52, 5.39, 41.02], [-4.23, 9.99, 41.01], [-3.67, 3.16, 40.88], [1.75, 6.69, 40.88], [-2.16, 8.29, 40.14], [0.24, 1.56, 40.14], [-0.96, 4.92, 40.2], [-2.92, 5.66, 39.79], [1.0, 4.19, 39.78], [-4.87, 7.69, 39.36], [-0.33, 6.55, 38.88], [-1.6, 3.3, 38.88], [-4.87, 5.61, 38.88], [2.94, 4.24, 38.88], [-6.83, 4.93, 38.4], [2.33, 6.09, 37.98], [-4.26, 3.76, 37.98], [0.66, 2.15, 37.62], [-2.59, 7.7, 37.62], [-2.92, 2.16, 37.56], [0.23, 4.55, 36.88], [-2.16, 5.31, 36.87], [-4.88, 9.1, 36.73], [-4.87, 6.28, 36.73], [-1.59, 2.62, 35.88], [-0.34, 7.23, 35.87], [0.23, 0.4, 35.76], [-2.16, 9.45, 35.76], [1.74, 5.55, 35.02], [-3.67, 4.3, 35.02], [-4.87, 7.69, 35.08], [0.98, 2.9, 34.65], [-2.9, 6.95, 34.65], [-0.96, 4.92, 34.23], [-4.25, 9.32, 33.79], [-5.51, 6.06, 33.79], [-0.96, 2.87, 33.68], [-0.96, 6.97, 33.7], [-2.92, 2.16, 33.22], [-1.58, 8.84, 32.85], [-0.34, 1.02, 32.84], [-3.22, 4.9, 32.55], [1.29, 4.93, 32.55], [-6.84, 4.92, 32.51], [-3.68, 7.29, 31.78], [1.75, 2.54, 31.8], [-1.07, 6.33, 31.53], [-0.86, 3.53, 31.48], [-5.6, 5.48, 30.89], [-4.16, 9.85, 30.89], [-3.72, 3.24, 30.69], [1.75, 6.59, 30.68]], "relaxed_positions_A": [[-1.95, 8.28, 7.81], [0.01, 6.93, 7.79], [-3.9, 5.53, 9.73], [-5.86, 4.15, 9.73], [-1.95, 8.3, 11.68], [-3.91, 6.91, 11.68], [-3.91, 5.53, 13.64], [-1.96, 9.68, 13.64], [-1.96, 8.3, 15.59], [-3.91, 6.91, 15.59], [-3.91, 11.06, 17.55], [-1.96, 9.68, 17.55], [-1.96, 8.3, 19.5], [-3.91, 6.91, 19.5], [-3.91, 5.53, 21.46], [-1.96, 9.68, 21.46], [-1.96, 8.3, 23.41], [-3.91, 6.91, 23.41], [-3.94, 5.52, 25.35], [-1.96, 9.66, 25.42], [-1.97, 8.3, 27.43], [-3.92, 6.95, 27.25], [-3.53, 5.82, 29.33], [-2.11, 8.51, 29.95], [-1.95, 9.17, 6.56], [0.01, 6.05, 6.59], [-5.86, 8.28, 7.81], [-3.9, 6.93, 7.79], [-7.81, 5.53, 9.73], [1.96, 4.15, 9.73], [-5.86, 8.3, 11.68], [0.0, 1.38, 11.68], [0.0, 0.0, 13.64], [1.96, 4.15, 13.64], [1.96, 2.77, 15.59], [0.0, 1.38, 15.59], [0.0, 5.53, 17.55], [1.96, 4.15, 17.55], [-5.87, 8.3, 19.5], [0.0, 1.38, 19.5], [0.0, 0.0, 21.46], [1.96, 4.15, 21.46], [-5.87, 8.3, 23.41], [0.0, 1.38, 23.41], [-3.91, 11.04, 25.4], [1.96, 4.15, 25.35], [1.94, 2.76, 27.27], [-0.02, 1.41, 27.33], [0.2, 1.33, 29.82], [1.61, 3.79, 29.43], [1.96, 3.64, 6.56], [-3.9, 6.05, 6.59], [-1.95, 2.75, 7.81], [0.01, 1.4, 7.79], [0.01, 5.53, 9.73], [-1.95, 4.15, 9.73], [-1.95, 2.77, 11.68], [0.0, 6.91, 11.68], [0.0, 5.53, 13.64], [-1.96, 4.15, 13.64], [-1.96, 2.77, 15.59], [0.0, 6.91, 15.59], [-3.91, 5.53, 17.55], [-1.96, 4.15, 17.55], [-1.96, 2.77, 19.5], [0.0, 6.91, 19.5], [0.0, 5.53, 21.46], [-1.96, 4.15, 21.46], [-1.96, 2.77, 23.41], [0.0, 6.91, 23.41], [-0.01, 5.49, 25.31], [-1.99, 4.16, 25.31], [-2.0, 2.71, 27.18], [-0.06, 6.87, 27.22], [0.02, 5.49, 29.18], [-1.96, 4.1, 29.11], [-1.95, 3.64, 6.56], [0.01, 0.52, 6.59], [1.89, 5.55, 45.25], [-3.75, 4.34, 45.25], [-4.85, 7.71, 45.35], [1.04, 2.92, 44.87], [-2.92, 6.97, 44.86], [-0.94, 4.94, 44.56], [-4.25, 9.29, 44.04], [-5.45, 6.13, 44.04], [-0.91, 2.84, 44.13], [-0.96, 7.04, 44.13], [-2.89, 2.18, 43.65], [-1.56, 8.86, 43.14], [-0.31, 1.03, 43.14], [-3.21, 4.93, 42.81], [1.34, 4.97, 42.81], [-6.81, 4.94, 42.83], [-3.65, 7.32, 42.07], [1.77, 2.58, 42.07], [-0.94, 6.35, 41.94], [-0.93, 3.54, 41.94], [-5.49, 5.42, 41.08], [-4.2, 10.01, 41.08], [-3.65, 3.18, 40.95], [1.77, 6.71, 40.95], [-2.14, 8.32, 40.2], [0.26, 1.58, 40.2], [-0.94, 4.95, 40.26], [-2.9, 5.68, 39.86], [1.02, 4.22, 39.85], [-4.85, 7.71, 39.43], [-0.31, 6.58, 38.95], [-1.57, 3.32, 38.95], [-4.84, 5.64, 38.95], [2.97, 4.26, 38.95], [-6.8, 4.95, 38.47], [2.36, 6.11, 38.04], [-4.23, 3.79, 38.05], [0.69, 2.17, 37.68], [-2.56, 7.72, 37.68], [-2.89, 2.18, 37.63], [0.26, 4.57, 36.94], [-2.14, 5.33, 36.94], [-4.85, 9.12, 36.8], [-4.84, 6.3, 36.8], [-1.56, 2.64, 35.93], [-0.32, 7.26, 35.93], [0.25, 0.42, 35.81], [-2.13, 9.47, 35.81], [1.76, 5.57, 35.06], [-3.63, 4.33, 35.06], [-4.85, 7.71, 35.14], [1.0, 2.91, 34.71], [-2.88, 6.98, 34.68], [-0.94, 4.95, 34.27], [-4.22, 9.33, 33.85], [-5.49, 6.1, 33.84], [-0.91, 2.9, 33.7], [-0.93, 7.01, 33.72], [-2.88, 2.2, 33.25], [-1.57, 8.87, 32.9], [-0.31, 1.04, 32.9], [-3.19, 4.94, 32.59], [1.32, 4.96, 32.6], [-6.82, 4.95, 32.53], [-3.63, 7.31, 31.77], [1.76, 2.57, 31.82], [-1.02, 6.38, 31.55], [-0.85, 3.56, 31.47], [-5.59, 5.54, 30.92], [-4.14, 9.84, 30.92], [-3.69, 3.28, 30.73], [1.76, 6.62, 30.72]], "largest_force_eV_per_A": 0.062}, "notes_on_the_results": {"warnings": ["Alone, the slab of SiGe has states deep in its gap, as a face that isn't fully reconstructed does. Its bare levels, the dipole and the work may therefore be far from a real surface's, and so may the line-up where the crystals hardly bond.", "The joined cell has rearranged, moving an atom of Ge in SiGe by 1.5 Å, and another search could end elsewhere.", "The crystals have begun to react or mix, and the values include that. These atoms have lost at least half of their shortest bonds to their own crystal, and are bonded to the other: 1 Si of SiGe (from Ge to Al)."]}, "run_times": ["structure search with the learned potential PET-MAD and D3 (150 atoms): 326 s on 16 vCPUs (AMD EPYC).", "r²SCAN+rVV10 potentials and edges of a bulk crystal in our DFT code (2 atoms): 3 s on 16 vCPUs (AMD EPYC).", "HSE06 band edges of a bulk crystal in our DFT code (2 atoms): 4 s on 16 vCPUs (AMD EPYC).", "r²SCAN+rVV10 relaxation of a slab in our DFT code, 7 runs (72 to 150 atoms): 121 to 1,735 s each on 16 vCPUs (Intel Xeon).", "r²SCAN+rVV10 single point of a slab in our DFT code, 3 runs (150 atoms): 178 to 252 s each on 60 vCPUs (AMD EPYC, Intel Xeon).", "r²SCAN+rVV10 single point of a slab in our DFT code, 4 runs (72 to 78 atoms): 95 to 143 s each on 16 vCPUs (Intel Xeon)."]}